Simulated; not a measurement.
{"series": "The (100) films of NiSi (MnP type) with both faces ending in Si that, as cut, lies 0.87 Å above the next layer, of Ni", "what_changes": "the thickness", "about": "These values are gathered from the members' own records, and the series may have further members that aren't given here. A pair of members is compared in the methods that have both. The methods disagree on it if two put it in opposite orders, each by more than any stated margin, and it's otherwise too close to tell if one is within that margin. Signs are counted likewise. A percentage is null where the mean size is within the margin. Agreement between methods doesn't show that they're right.", "quantities": [{"quantity": "the ballistic conductance per area along [010], in 1/(fΩ m²)", "methods_and_checks": ["Plane-wave DFT in VASP, for perfect, free-standing cuts through the crystal, relaxed in r²SCAN in their shortest repeat, and scaled to each other method's lattice. Sizes are nominal. The ballistic conductance counts the open channels at 300 K, and isn't a resistivity. It hasn't been checked against measurements."], "members": [{"member": "0.51 nm, of Ni4Si4", "r²SCAN": 0.93, "PBEsol": 0.941, "RPBE": 0.897}, {"member": "0.77 nm, of Ni6Si6", "r²SCAN": 0.65, "PBEsol": 0.659, "RPBE": 0.629}, {"member": "1.28 nm, of Ni10Si10", "r²SCAN": 0.515, "PBEsol": 0.524, "RPBE": 0.5}, {"member": "1.79 nm, of Ni14Si14", "r²SCAN": 0.548, "PBEsol": 0.551, "RPBE": 0.531}, {"member": "3.07 nm, of Ni24Si24", "r²SCAN": 0.497, "PBEsol": 0.505, "RPBE": 0.483}], "agreement": {"margin": 0.02, "all methods": {"on_each_member's_sign": {"agree": 5, "disagree": 0}, "on_each_pair's_order": {"agree": 9, "disagree": 0, "too_close_to_tell": 1}}, "PBEsol against r²SCAN": {"on_each_member's_sign": {"agree": 5, "disagree": 0}, "on_each_pair's_order": {"agree": 9, "disagree": 0, "too_close_to_tell": 1}, "mean_difference": 0.008, "mean_absolute_difference_as_percent_of_the_mean_size": 1.3, "mean_absolute_difference_in_changes_between_members_as_percent_of_their_mean_size": 1.7}, "RPBE against r²SCAN": {"on_each_member's_sign": {"agree": 5, "disagree": 0}, "on_each_pair's_order": {"agree": 9, "disagree": 0, "too_close_to_tell": 1}, "mean_difference": -0.02, "mean_absolute_difference_as_percent_of_the_mean_size": 3.2, "mean_absolute_difference_in_changes_between_members_as_percent_of_their_mean_size": 4.4}}}, {"quantity": "the ballistic conductance per area along [001], in 1/(fΩ m²)", "methods_and_checks": ["Plane-wave DFT in VASP, for perfect, free-standing cuts through the crystal, relaxed in r²SCAN in their shortest repeat, and scaled to each other method's lattice. Sizes are nominal. The ballistic conductance counts the open channels at 300 K, and isn't a resistivity. It hasn't been checked against measurements."], "members": [{"member": "0.51 nm, of Ni4Si4", "r²SCAN": 0.776, "PBEsol": 0.78, "RPBE": 0.73}, {"member": "0.77 nm, of Ni6Si6", "r²SCAN": 0.399, "PBEsol": 0.407, "RPBE": 0.377}, {"member": "1.28 nm, of Ni10Si10", "r²SCAN": 0.395, "PBEsol": 0.4, "RPBE": 0.368}, {"member": "1.79 nm, of Ni14Si14", "r²SCAN": 0.431, "PBEsol": 0.434, "RPBE": 0.401}, {"member": "3.07 nm, of Ni24Si24", "r²SCAN": 0.391, "PBEsol": 0.398, "RPBE": 0.395}], "agreement": {"margin": 0.02, "all methods": {"on_each_member's_sign": {"agree": 5, "disagree": 0}, "on_each_pair's_order": {"agree": 6, "disagree": 0, "too_close_to_tell": 4}}, "PBEsol against r²SCAN": {"on_each_member's_sign": {"agree": 5, "disagree": 0}, "on_each_pair's_order": {"agree": 7, "disagree": 0, "too_close_to_tell": 3}, "mean_difference": 0.0054, "mean_absolute_difference_as_percent_of_the_mean_size": 1.1, "mean_absolute_difference_in_changes_between_members_as_percent_of_their_mean_size": 1.6}, "RPBE against r²SCAN": {"on_each_member's_sign": {"agree": 5, "disagree": 0}, "on_each_pair's_order": {"agree": 6, "disagree": 0, "too_close_to_tell": 4}, "mean_difference": -0.0242, "mean_absolute_difference_as_percent_of_the_mean_size": 5.4, "mean_absolute_difference_in_changes_between_members_as_percent_of_their_mean_size": 13.4}}}, {"quantity": "the excess energy over the bulk and any surplus element, for the nominal surface, as a mean of both faces, in J/m²", "methods_and_checks": ["Plane-wave DFT in VASP, for perfect, free-standing cuts through the crystal, relaxed in r²SCAN in their shortest repeat, and scaled to each other method's lattice. Sizes are nominal. The ballistic conductance counts the open channels at 300 K, and isn't a resistivity. It hasn't been checked against measurements."], "members": [{"member": "0.51 nm, of Ni4Si4", "r²SCAN": 2.31, "PBEsol": 2.41, "RPBE": 1.85}, {"member": "0.77 nm, of Ni6Si6", "r²SCAN": 2.32, "PBEsol": 2.42, "RPBE": 1.87}, {"member": "1.28 nm, of Ni10Si10", "r²SCAN": 2.34, "PBEsol": 2.44, "RPBE": 1.89}, {"member": "1.79 nm, of Ni14Si14", "r²SCAN": 2.35, "PBEsol": 2.45, "RPBE": 1.89}, {"member": "3.07 nm, of Ni24Si24", "r²SCAN": 2.34, "PBEsol": 2.45, "RPBE": 1.89}], "agreement": {"margin": 0.03, "all methods": {"on_each_member's_sign": {"agree": 5, "disagree": 0}, "on_each_pair's_order": {"agree": 1, "disagree": 0, "too_close_to_tell": 9}}, "PBEsol against r²SCAN": {"on_each_member's_sign": {"agree": 5, "disagree": 0}, "on_each_pair's_order": {"agree": 1, "disagree": 0, "too_close_to_tell": 9}, "mean_difference": 0.102, "mean_absolute_difference_as_percent_of_the_mean_size": 4.4, "mean_absolute_difference_in_changes_between_members_as_percent_of_their_mean_size": null}, "RPBE against r²SCAN": {"on_each_member's_sign": {"agree": 5, "disagree": 0}, "on_each_pair's_order": {"agree": 1, "disagree": 0, "too_close_to_tell": 9}, "mean_difference": -0.454, "mean_absolute_difference_as_percent_of_the_mean_size": 19.5, "mean_absolute_difference_in_changes_between_members_as_percent_of_their_mean_size": null}}}]}